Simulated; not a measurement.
{"series": "Thermal ALD from IrCp(CO)2 and HCOOH", "what_changes": "the film or its face", "about": "These values are gathered from the members' own records, and the series may have further members that aren't given here. A pair of members is compared in the methods that have both. The methods disagree on it if two put it in opposite orders, each by more than any stated margin, and it's otherwise too close to tell if one is within that margin. Signs are counted likewise. A percentage is null where the mean size is within the margin. Agreement between methods doesn't show that they're right.", "quantities": [{"quantity": "the lowest temperature at which the film grows, limited or not, in K", "methods_and_checks": ["Our own mean-field simulations of thermal ALD on one face of the film, every 25 °C from 50 to 650 °C, with rate constants from plane-wave DFT: rev-vdW-DF2's structures and vibrations, and each functional's single points. Doses are 10 Pa of the precursor for 2 s and 100 Pa of each co-reactant for 10 s. optB88-vdW is close kin to rev-vdW-DF2, and RPBE has no dispersion, which can give a molecule a false barrier to landing. The model has only the film's own surface and buries free carbon only where a quantity says so, so it can miss the decomposition that ends a real window. It assumes that by-products never return, so that an uphill cycle can run, that a dose of Si or B limits itself, and that just one layer of a compound film can react in a cycle, and mixes freely. It also assumes that H and a co-reactant's own species don't crowd the precursor's, though in DFT's layers they do. Many windows rest on that, so a note gives rev-vdW-DF2's value with shared crowding where it differs. Each cycle has its own list of steps, whose choice can change a carbon-bearing precursor's growth hundreds of times, and decide whether there is any. A full layer can jam, since a step's products need their whole size in it, which can give a false lack of growth. Growth can be very sensitive to those sizes: making one residue 7% smaller cut one cycle's a hundredfold, and giving fragments that differ only in H their own sizes, in place of one, moved some onsets by over 200 K, in several functionals alike. Growth counts as the film's where it's near its composition, the precursor doesn't go on depositing with its residues, and no one foreign solid stays favoured, with over one atom a nm² of its foreign elements on the face, through all the doses (in unlimited growth, the precursor's) of the last cycle, or of most of the last ones where they swing. One usually is after some dose, so a real film may be impure. Growth doesn't count as self-limited where a longer dose of the precursor, or of a co-reactant with Al or Zn, was found to raise the deposit steeply, to several layers. All four functionals put every checked deposition from a halide, a carbonyl or RuO4 too far uphill, by about half of its enthalpy's mean size, so a lack of growth, or etching, may be false even where they agree. This model missed our pass mark against published processes (70% of each outcome right, and temperatures within 50 K, better than guessing their median and 75% in order). So did an earlier version, whose cases guided its changes. It ran at its own doses, on flat faces, and is fitted to no case, but wasn't built blind to any. Growth counted, self-limited or not, at any temperature that the paper tried, unless one foreign solid stayed favoured. The figures are rev-vdW-DF2's. Its new cases are too few for a pass. Of 6 processes that grew the metal, it grew it in 3, but all of those are just old cases with one more dose. In 6 that grew an oxide or a nitride, it grew no metal, but nothing else either. For 7 precursors, its temperatures of decomposition were a mean 219 K from the published ones (42% of the absolute temperature; +162 K with its sign), or 120 K (23%; +40 K) if their carbon can become graphite, against 85 K for guessing their median. Many of the published ones are only upper bounds, and one is disputed. On the old cases, which are no test of the changes, it grew the metal in 19 of the 24 that did (RPBE in 4, and rev-vdW-DF2 in 2 if every adsorbate crowds every other), and wrongly in 3 of the 11 that didn't. It was off by 78 K (16%; +58 K) in 18 lowest reported temperatures of growth, against 47 K for guessing, and by 267 K (50%; +255 K) in 8 of decomposition, or 126 K (24%; +37 K) with graphite, against 86 K. Temperatures outside 50 to 650 °C count as those ends, and without graphite 9 of the 15 precursors didn't decompose below 650 °C. Most of the processes that grew the metal burn the ligands of Ru, Rh or Ir, and none confirms the model's growth from a chloride, or of a silicide or an aluminide. The model also missed our pass mark on published processes for Co, Cu, Ni, Pt, W and four nitrides, with no silicide or aluminide among them. They were listed beforehand, but the model was then changed after runs on closely related cycles, and a few weren't calculated. In rev-vdW-DF2 it grew the metal in 13 of 15 that did (7 if every adsorbate crowds every other, and 4 in RPBE), though two of those were only a Cu precursor's own decomposition. The count stayed at 13 until more of nitrogen's steps were added, which made it 14, but that came after these results had been seen, so the gain is no test. It grew the metal in just 2 of 12 more that had been set aside as poorer tests. It grew a conducting nitride in 2 of 10 that did, and only from 450 °C. Of 28 that gave an oxide, another nitride or nothing, it wrongly grew the conductor in 11 (4 with that crowding), and nothing in 14. With O₂ or O₃ as the only co-reactant, all 12 processes of Co, Cu, Ni and W really gave oxides, but it gave the metal in 7. It was off by a mean 122 K (23% of the absolute temperature; +89 K with its sign) in 11 lowest reported temperatures of growth, most of all on the nitrides, against 79 K for guessing their median. In 11 temperatures of decomposition, many only bounds and none on Cu or Ni, it was off by 264 K (51%; +264 K), or 135 K (26%; +84 K) with graphite, against 66 K. Those figures count as 650 °C the 2 that didn't grow below that, and the 7 that didn't decompose (1 with graphite)."], "members": [{"member": "Ir(100)", "note": "With shared crowding, none. The cycles already deposit from 673 K in rev-vdW-DF2 (solid C), 673 K in r²SCAN+rVV10 (solid C) and 623 K in optB88-vdW (solid C), and only the favouring of that solid keeps this from counting. How much of it would form wasn't calculated. As the precursor lands, a ligand already lets go of much of its hold on the metal, so its binding includes that, and its first barriers aren't those of the whole molecule. Whether a search finds such a form is partly chance, and can make similar precursors' binding differ by over 2 eV. The precursor's carbon has no sink in the model's main runs, so any that stays shuts the face, and limits the growth by assumption. A lack of deposition by the precursor alone, or a window's upper end, is therefore no sign that it's stable. In the other limit, if its carbon can also become graphite with no barrier, which may be too easy, the precursor alone first goes on depositing at 250 °C in rev-vdW-DF2. Only bare C atoms and chains become graphite, so any other fragments can jam the face, and delay that by over 100 K. At 350 °C in optB88-vdW the cycles don't settle, but swing, and their mean is given. Such swings need the model's uniform layer, and may not be real.", "rev-vdW-DF2": 848.0, "r²SCAN+rVV10": 898.0, "optB88-vdW": 798.0, "RPBE": 748.0}, {"member": "Ir(111)", "note": "None up to 923 K in RPBE. With shared crowding, 773 K. The cycles already deposit from 748 K in RPBE (solid C), and only the favouring of that solid keeps this from counting. How much of it would form wasn't calculated. At 525 °C, in most or all of the last cycles, rev-vdW-DF2 favours solid C after IrCp(CO)2, by 1.23 eV an atom. The model keeps such atoms on top, for another dose to remove, so a real film may be less pure, or that solid. As the precursor lands, a ligand already lets go of much of its hold on the metal, so its binding includes that, and its first barriers aren't those of the whole molecule. Whether a search finds such a form is partly chance, and can make similar precursors' binding differ by over 2 eV. The precursor's carbon has no sink in the model's main runs, so any that stays shuts the face, and limits the growth by assumption. A lack of deposition by the precursor alone, or a window's upper end, is therefore no sign that it's stable. In the other limit, if its carbon can also become graphite with no barrier, which may be too easy, the precursor alone first goes on depositing at 450 °C in rev-vdW-DF2. Only bare C atoms and chains become graphite, so any other fragments can jam the face, and delay that by over 100 K. At 525 °C in rev-vdW-DF2 the cycles don't settle, but swing, and their mean is given. Such swings need the model's uniform layer, and may not be real.", "rev-vdW-DF2": 798.0, "r²SCAN+rVV10": 823.0, "optB88-vdW": 773.0}, {"member": "Ir(211)", "note": "None up to 923 K in RPBE. With shared crowding, 873 K. The cycles already deposit from 398 K in rev-vdW-DF2 (solid C), 648 K in r²SCAN+rVV10 (solid C), 398 K in optB88-vdW (solid C) and 723 K in RPBE (solid C), and only the favouring of that solid keeps this from counting. How much of it would form wasn't calculated. In the model all sites are alike, and each fragment and top has the best place that was found, so on this face every site can act as the step's edge, and the terraces have no paths of their own. As the precursor lands, a ligand already lets go of much of its hold on the metal, so its binding includes that, and its first barriers aren't those of the whole molecule. Whether a search finds such a form is partly chance, and can make similar precursors' binding differ by over 2 eV. The precursor's carbon has no sink in the model's main runs, so any that stays shuts the face, and limits the growth by assumption. A lack of deposition by the precursor alone, or a window's upper end, is therefore no sign that it's stable. In the other limit, if its carbon can also become graphite with no barrier, which may be too easy, the precursor alone first goes on depositing at 425 °C in rev-vdW-DF2. Only bare C atoms and chains become graphite, so any other fragments can jam the face, and delay that by over 100 K. Growth counts as self-limited at 600 to 650 °C in rev-vdW-DF2; 650 °C in r²SCAN+rVV10; 600 to 650 °C in optB88-vdW, but may not be saturated, since at up to 100 K less the deposit rises steeply with a longer dose. At 375 to 425 °C in rev-vdW-DF2; 375 to 400 °C in optB88-vdW the cycles don't settle, but swing, and their mean is given. Such swings need the model's uniform layer, and may not be real.", "rev-vdW-DF2": 698.0, "r²SCAN+rVV10": 723.0, "optB88-vdW": 698.0}], "agreement": {"margin": 25.0, "all methods but RPBE": {"on_each_member's_sign": {"agree": 3, "disagree": 0}, "on_each_pair's_order": {"agree": 2, "disagree": 0, "too_close_to_tell": 1}}, "all methods": {"on_each_member's_sign": {"agree": 3, "disagree": 0}, "on_each_pair's_order": {"agree": 2, "disagree": 0, "too_close_to_tell": 1}}, "r²SCAN+rVV10 against rev-vdW-DF2": {"on_each_member's_sign": {"agree": 3, "disagree": 0}, "on_each_pair's_order": {"agree": 3, "disagree": 0}, "mean_difference": 33.3, "mean_absolute_difference_as_percent_of_the_mean_size": 4.3, "mean_absolute_difference_in_changes_between_members_as_percent_of_their_mean_size": 16.7}, "optB88-vdW against rev-vdW-DF2": {"on_each_member's_sign": {"agree": 3, "disagree": 0}, "on_each_pair's_order": {"agree": 2, "disagree": 0, "too_close_to_tell": 1}, "mean_difference": -25.0, "mean_absolute_difference_as_percent_of_the_mean_size": 3.2, "mean_absolute_difference_in_changes_between_members_as_percent_of_their_mean_size": 33.3}}}, {"quantity": "the lowest temperature at which the precursor by itself goes on depositing its metal, or a carbide, nitride, oxide or phosphide of it, in K", "methods_and_checks": ["Our own mean-field simulations of thermal ALD on one face of the film, every 25 °C from 50 to 650 °C, with rate constants from plane-wave DFT: rev-vdW-DF2's structures and vibrations, and each functional's single points. Doses are 10 Pa of the precursor for 2 s and 100 Pa of each co-reactant for 10 s. optB88-vdW is close kin to rev-vdW-DF2, and RPBE has no dispersion, which can give a molecule a false barrier to landing. The model has only the film's own surface and buries free carbon only where a quantity says so, so it can miss the decomposition that ends a real window. It assumes that by-products never return, so that an uphill cycle can run, that a dose of Si or B limits itself, and that just one layer of a compound film can react in a cycle, and mixes freely. It also assumes that H and a co-reactant's own species don't crowd the precursor's, though in DFT's layers they do. Many windows rest on that, so a note gives rev-vdW-DF2's value with shared crowding where it differs. Each cycle has its own list of steps, whose choice can change a carbon-bearing precursor's growth hundreds of times, and decide whether there is any. A full layer can jam, since a step's products need their whole size in it, which can give a false lack of growth. Growth can be very sensitive to those sizes: making one residue 7% smaller cut one cycle's a hundredfold, and giving fragments that differ only in H their own sizes, in place of one, moved some onsets by over 200 K, in several functionals alike. Growth counts as the film's where it's near its composition, the precursor doesn't go on depositing with its residues, and no one foreign solid stays favoured, with over one atom a nm² of its foreign elements on the face, through all the doses (in unlimited growth, the precursor's) of the last cycle, or of most of the last ones where they swing. One usually is after some dose, so a real film may be impure. Growth doesn't count as self-limited where a longer dose of the precursor, or of a co-reactant with Al or Zn, was found to raise the deposit steeply, to several layers. All four functionals put every checked deposition from a halide, a carbonyl or RuO4 too far uphill, by about half of its enthalpy's mean size, so a lack of growth, or etching, may be false even where they agree. This model missed our pass mark against published processes (70% of each outcome right, and temperatures within 50 K, better than guessing their median and 75% in order). So did an earlier version, whose cases guided its changes. It ran at its own doses, on flat faces, and is fitted to no case, but wasn't built blind to any. Growth counted, self-limited or not, at any temperature that the paper tried, unless one foreign solid stayed favoured. The figures are rev-vdW-DF2's. Its new cases are too few for a pass. Of 6 processes that grew the metal, it grew it in 3, but all of those are just old cases with one more dose. In 6 that grew an oxide or a nitride, it grew no metal, but nothing else either. For 7 precursors, its temperatures of decomposition were a mean 219 K from the published ones (42% of the absolute temperature; +162 K with its sign), or 120 K (23%; +40 K) if their carbon can become graphite, against 85 K for guessing their median. Many of the published ones are only upper bounds, and one is disputed. On the old cases, which are no test of the changes, it grew the metal in 19 of the 24 that did (RPBE in 4, and rev-vdW-DF2 in 2 if every adsorbate crowds every other), and wrongly in 3 of the 11 that didn't. It was off by 78 K (16%; +58 K) in 18 lowest reported temperatures of growth, against 47 K for guessing, and by 267 K (50%; +255 K) in 8 of decomposition, or 126 K (24%; +37 K) with graphite, against 86 K. Temperatures outside 50 to 650 °C count as those ends, and without graphite 9 of the 15 precursors didn't decompose below 650 °C. Most of the processes that grew the metal burn the ligands of Ru, Rh or Ir, and none confirms the model's growth from a chloride, or of a silicide or an aluminide. The model also missed our pass mark on published processes for Co, Cu, Ni, Pt, W and four nitrides, with no silicide or aluminide among them. They were listed beforehand, but the model was then changed after runs on closely related cycles, and a few weren't calculated. In rev-vdW-DF2 it grew the metal in 13 of 15 that did (7 if every adsorbate crowds every other, and 4 in RPBE), though two of those were only a Cu precursor's own decomposition. The count stayed at 13 until more of nitrogen's steps were added, which made it 14, but that came after these results had been seen, so the gain is no test. It grew the metal in just 2 of 12 more that had been set aside as poorer tests. It grew a conducting nitride in 2 of 10 that did, and only from 450 °C. Of 28 that gave an oxide, another nitride or nothing, it wrongly grew the conductor in 11 (4 with that crowding), and nothing in 14. With O₂ or O₃ as the only co-reactant, all 12 processes of Co, Cu, Ni and W really gave oxides, but it gave the metal in 7. It was off by a mean 122 K (23% of the absolute temperature; +89 K with its sign) in 11 lowest reported temperatures of growth, most of all on the nitrides, against 79 K for guessing their median. In 11 temperatures of decomposition, many only bounds and none on Cu or Ni, it was off by 264 K (51%; +264 K), or 135 K (26%; +84 K) with graphite, against 66 K. Those figures count as 650 °C the 2 that didn't grow below that, and the 7 that didn't decompose (1 with graphite)."], "members": [{"member": "Ir(100)", "note": "No temperature can be given in rev-vdW-DF2 and RPBE. With shared crowding, 798 K. As the precursor lands, a ligand already lets go of much of its hold on the metal, so its binding includes that, and its first barriers aren't those of the whole molecule. Whether a search finds such a form is partly chance, and can make similar precursors' binding differ by over 2 eV. The precursor's carbon has no sink in the model's main runs, so any that stays shuts the face, and limits the growth by assumption. A lack of deposition by the precursor alone, or a window's upper end, is therefore no sign that it's stable. In the other limit, if its carbon can also become graphite with no barrier, which may be too easy, the precursor alone first goes on depositing at 250 °C in rev-vdW-DF2. Only bare C atoms and chains become graphite, so any other fragments can jam the face, and delay that by over 100 K.", "r²SCAN+rVV10": 848.0, "optB88-vdW": 773.0}, {"member": "Ir(111)", "note": "No temperature can be given in rev-vdW-DF2, r²SCAN+rVV10, optB88-vdW and RPBE. As the precursor lands, a ligand already lets go of much of its hold on the metal, so its binding includes that, and its first barriers aren't those of the whole molecule. Whether a search finds such a form is partly chance, and can make similar precursors' binding differ by over 2 eV. The precursor's carbon has no sink in the model's main runs, so any that stays shuts the face, and limits the growth by assumption. A lack of deposition by the precursor alone, or a window's upper end, is therefore no sign that it's stable. In the other limit, if its carbon can also become graphite with no barrier, which may be too easy, the precursor alone first goes on depositing at 450 °C in rev-vdW-DF2. Only bare C atoms and chains become graphite, so any other fragments can jam the face, and delay that by over 100 K."}, {"member": "Ir(211)", "note": "No temperature can be given in rev-vdW-DF2, r²SCAN+rVV10 and RPBE. In the model all sites are alike, and each fragment and top has the best place that was found, so on this face every site can act as the step's edge, and the terraces have no paths of their own. As the precursor lands, a ligand already lets go of much of its hold on the metal, so its binding includes that, and its first barriers aren't those of the whole molecule. Whether a search finds such a form is partly chance, and can make similar precursors' binding differ by over 2 eV. The precursor's carbon has no sink in the model's main runs, so any that stays shuts the face, and limits the growth by assumption. A lack of deposition by the precursor alone, or a window's upper end, is therefore no sign that it's stable. In the other limit, if its carbon can also become graphite with no barrier, which may be too easy, the precursor alone first goes on depositing at 425 °C in rev-vdW-DF2. Only bare C atoms and chains become graphite, so any other fragments can jam the face, and delay that by over 100 K.", "optB88-vdW": 773.0}]}, {"quantity": "the lowest temperature at which one dose of the precursor by itself leaves a C atom a nm² in broken ligands, in K", "methods_and_checks": ["Our own mean-field simulations of thermal ALD on one face of the film, every 25 °C from 50 to 650 °C, with rate constants from plane-wave DFT: rev-vdW-DF2's structures and vibrations, and each functional's single points. Doses are 10 Pa of the precursor for 2 s and 100 Pa of each co-reactant for 10 s. optB88-vdW is close kin to rev-vdW-DF2, and RPBE has no dispersion, which can give a molecule a false barrier to landing. The model has only the film's own surface and buries free carbon only where a quantity says so, so it can miss the decomposition that ends a real window. It assumes that by-products never return, so that an uphill cycle can run, that a dose of Si or B limits itself, and that just one layer of a compound film can react in a cycle, and mixes freely. It also assumes that H and a co-reactant's own species don't crowd the precursor's, though in DFT's layers they do. Many windows rest on that, so a note gives rev-vdW-DF2's value with shared crowding where it differs. Each cycle has its own list of steps, whose choice can change a carbon-bearing precursor's growth hundreds of times, and decide whether there is any. A full layer can jam, since a step's products need their whole size in it, which can give a false lack of growth. Growth can be very sensitive to those sizes: making one residue 7% smaller cut one cycle's a hundredfold, and giving fragments that differ only in H their own sizes, in place of one, moved some onsets by over 200 K, in several functionals alike. Growth counts as the film's where it's near its composition, the precursor doesn't go on depositing with its residues, and no one foreign solid stays favoured, with over one atom a nm² of its foreign elements on the face, through all the doses (in unlimited growth, the precursor's) of the last cycle, or of most of the last ones where they swing. One usually is after some dose, so a real film may be impure. Growth doesn't count as self-limited where a longer dose of the precursor, or of a co-reactant with Al or Zn, was found to raise the deposit steeply, to several layers. All four functionals put every checked deposition from a halide, a carbonyl or RuO4 too far uphill, by about half of its enthalpy's mean size, so a lack of growth, or etching, may be false even where they agree. This model missed our pass mark against published processes (70% of each outcome right, and temperatures within 50 K, better than guessing their median and 75% in order). So did an earlier version, whose cases guided its changes. It ran at its own doses, on flat faces, and is fitted to no case, but wasn't built blind to any. Growth counted, self-limited or not, at any temperature that the paper tried, unless one foreign solid stayed favoured. The figures are rev-vdW-DF2's. Its new cases are too few for a pass. Of 6 processes that grew the metal, it grew it in 3, but all of those are just old cases with one more dose. In 6 that grew an oxide or a nitride, it grew no metal, but nothing else either. For 7 precursors, its temperatures of decomposition were a mean 219 K from the published ones (42% of the absolute temperature; +162 K with its sign), or 120 K (23%; +40 K) if their carbon can become graphite, against 85 K for guessing their median. Many of the published ones are only upper bounds, and one is disputed. On the old cases, which are no test of the changes, it grew the metal in 19 of the 24 that did (RPBE in 4, and rev-vdW-DF2 in 2 if every adsorbate crowds every other), and wrongly in 3 of the 11 that didn't. It was off by 78 K (16%; +58 K) in 18 lowest reported temperatures of growth, against 47 K for guessing, and by 267 K (50%; +255 K) in 8 of decomposition, or 126 K (24%; +37 K) with graphite, against 86 K. Temperatures outside 50 to 650 °C count as those ends, and without graphite 9 of the 15 precursors didn't decompose below 650 °C. Most of the processes that grew the metal burn the ligands of Ru, Rh or Ir, and none confirms the model's growth from a chloride, or of a silicide or an aluminide. The model also missed our pass mark on published processes for Co, Cu, Ni, Pt, W and four nitrides, with no silicide or aluminide among them. They were listed beforehand, but the model was then changed after runs on closely related cycles, and a few weren't calculated. In rev-vdW-DF2 it grew the metal in 13 of 15 that did (7 if every adsorbate crowds every other, and 4 in RPBE), though two of those were only a Cu precursor's own decomposition. The count stayed at 13 until more of nitrogen's steps were added, which made it 14, but that came after these results had been seen, so the gain is no test. It grew the metal in just 2 of 12 more that had been set aside as poorer tests. It grew a conducting nitride in 2 of 10 that did, and only from 450 °C. Of 28 that gave an oxide, another nitride or nothing, it wrongly grew the conductor in 11 (4 with that crowding), and nothing in 14. With O₂ or O₃ as the only co-reactant, all 12 processes of Co, Cu, Ni and W really gave oxides, but it gave the metal in 7. It was off by a mean 122 K (23% of the absolute temperature; +89 K with its sign) in 11 lowest reported temperatures of growth, most of all on the nitrides, against 79 K for guessing their median. In 11 temperatures of decomposition, many only bounds and none on Cu or Ni, it was off by 264 K (51%; +264 K), or 135 K (26%; +84 K) with graphite, against 66 K. Those figures count as 650 °C the 2 that didn't grow below that, and the 7 that didn't decompose (1 with graphite)."], "members": [{"member": "Ir(100)", "note": "Perhaps lower in rev-vdW-DF2, r²SCAN+rVV10 and optB88-vdW. As the precursor lands, a ligand already lets go of much of its hold on the metal, so its binding includes that, and its first barriers aren't those of the whole molecule. Whether a search finds such a form is partly chance, and can make similar precursors' binding differ by over 2 eV. The precursor's carbon has no sink in the model's main runs, so any that stays shuts the face, and limits the growth by assumption. A lack of deposition by the precursor alone, or a window's upper end, is therefore no sign that it's stable. In the other limit, if its carbon can also become graphite with no barrier, which may be too easy, the precursor alone first goes on depositing at 250 °C in rev-vdW-DF2. Only bare C atoms and chains become graphite, so any other fragments can jam the face, and delay that by over 100 K.", "rev-vdW-DF2": 323.0, "r²SCAN+rVV10": 323.0, "optB88-vdW": 323.0, "RPBE": 623.0}, {"member": "Ir(111)", "note": "Perhaps lower in rev-vdW-DF2, r²SCAN+rVV10 and optB88-vdW. With shared crowding, 373 K. As the precursor lands, a ligand already lets go of much of its hold on the metal, so its binding includes that, and its first barriers aren't those of the whole molecule. Whether a search finds such a form is partly chance, and can make similar precursors' binding differ by over 2 eV. The precursor's carbon has no sink in the model's main runs, so any that stays shuts the face, and limits the growth by assumption. A lack of deposition by the precursor alone, or a window's upper end, is therefore no sign that it's stable. In the other limit, if its carbon can also become graphite with no barrier, which may be too easy, the precursor alone first goes on depositing at 450 °C in rev-vdW-DF2. Only bare C atoms and chains become graphite, so any other fragments can jam the face, and delay that by over 100 K.", "rev-vdW-DF2": 323.0, "r²SCAN+rVV10": 323.0, "optB88-vdW": 323.0, "RPBE": 598.0}, {"member": "Ir(211)", "note": "Perhaps lower in rev-vdW-DF2, r²SCAN+rVV10, optB88-vdW and RPBE. In the model all sites are alike, and each fragment and top has the best place that was found, so on this face every site can act as the step's edge, and the terraces have no paths of their own. As the precursor lands, a ligand already lets go of much of its hold on the metal, so its binding includes that, and its first barriers aren't those of the whole molecule. Whether a search finds such a form is partly chance, and can make similar precursors' binding differ by over 2 eV. The precursor's carbon has no sink in the model's main runs, so any that stays shuts the face, and limits the growth by assumption. A lack of deposition by the precursor alone, or a window's upper end, is therefore no sign that it's stable. In the other limit, if its carbon can also become graphite with no barrier, which may be too easy, the precursor alone first goes on depositing at 425 °C in rev-vdW-DF2. Only bare C atoms and chains become graphite, so any other fragments can jam the face, and delay that by over 100 K.", "rev-vdW-DF2": 323.0, "r²SCAN+rVV10": 323.0, "optB88-vdW": 323.0, "RPBE": 323.0}], "agreement": {"margin": 25.0, "all methods but RPBE": {"on_each_member's_sign": {"agree": 3, "disagree": 0}, "on_each_pair's_order": {"agree": 0, "disagree": 0, "too_close_to_tell": 3}}, "all methods": {"on_each_member's_sign": {"agree": 3, "disagree": 0}, "on_each_pair's_order": {"agree": 0, "disagree": 0, "too_close_to_tell": 3}}, "r²SCAN+rVV10 against rev-vdW-DF2": {"on_each_member's_sign": {"agree": 3, "disagree": 0}, "on_each_pair's_order": {"agree": 0, "disagree": 0, "too_close_to_tell": 3}, "mean_difference": 0.0, "mean_absolute_difference_as_percent_of_the_mean_size": 0.0, "mean_absolute_difference_in_changes_between_members_as_percent_of_their_mean_size": null}, "optB88-vdW against rev-vdW-DF2": {"on_each_member's_sign": {"agree": 3, "disagree": 0}, "on_each_pair's_order": {"agree": 0, "disagree": 0, "too_close_to_tell": 3}, "mean_difference": 0.0, "mean_absolute_difference_as_percent_of_the_mean_size": 0.0, "mean_absolute_difference_in_changes_between_members_as_percent_of_their_mean_size": null}, "RPBE against rev-vdW-DF2": {"on_each_member's_sign": {"agree": 3, "disagree": 0}, "on_each_pair's_order": {"agree": 0, "disagree": 0, "too_close_to_tell": 3}, "mean_difference": 192.0, "mean_absolute_difference_as_percent_of_the_mean_size": 59.3, "mean_absolute_difference_in_changes_between_members_as_percent_of_their_mean_size": null}}}, {"quantity": "the lowest temperature at which the precursor by itself goes on depositing if its carbon can also become graphite with no barrier, in K", "methods_and_checks": ["Our own mean-field simulations of thermal ALD on one face of the film, every 25 °C from 50 to 650 °C, with rate constants from plane-wave DFT: rev-vdW-DF2's structures and vibrations, and each functional's single points. Doses are 10 Pa of the precursor for 2 s and 100 Pa of each co-reactant for 10 s. optB88-vdW is close kin to rev-vdW-DF2, and RPBE has no dispersion, which can give a molecule a false barrier to landing. The model has only the film's own surface and buries free carbon only where a quantity says so, so it can miss the decomposition that ends a real window. It assumes that by-products never return, so that an uphill cycle can run, that a dose of Si or B limits itself, and that just one layer of a compound film can react in a cycle, and mixes freely. It also assumes that H and a co-reactant's own species don't crowd the precursor's, though in DFT's layers they do. Many windows rest on that, so a note gives rev-vdW-DF2's value with shared crowding where it differs. Each cycle has its own list of steps, whose choice can change a carbon-bearing precursor's growth hundreds of times, and decide whether there is any. A full layer can jam, since a step's products need their whole size in it, which can give a false lack of growth. Growth can be very sensitive to those sizes: making one residue 7% smaller cut one cycle's a hundredfold, and giving fragments that differ only in H their own sizes, in place of one, moved some onsets by over 200 K, in several functionals alike. Growth counts as the film's where it's near its composition, the precursor doesn't go on depositing with its residues, and no one foreign solid stays favoured, with over one atom a nm² of its foreign elements on the face, through all the doses (in unlimited growth, the precursor's) of the last cycle, or of most of the last ones where they swing. One usually is after some dose, so a real film may be impure. Growth doesn't count as self-limited where a longer dose of the precursor, or of a co-reactant with Al or Zn, was found to raise the deposit steeply, to several layers. All four functionals put every checked deposition from a halide, a carbonyl or RuO4 too far uphill, by about half of its enthalpy's mean size, so a lack of growth, or etching, may be false even where they agree. This model missed our pass mark against published processes (70% of each outcome right, and temperatures within 50 K, better than guessing their median and 75% in order). So did an earlier version, whose cases guided its changes. It ran at its own doses, on flat faces, and is fitted to no case, but wasn't built blind to any. Growth counted, self-limited or not, at any temperature that the paper tried, unless one foreign solid stayed favoured. The figures are rev-vdW-DF2's. Its new cases are too few for a pass. Of 6 processes that grew the metal, it grew it in 3, but all of those are just old cases with one more dose. In 6 that grew an oxide or a nitride, it grew no metal, but nothing else either. For 7 precursors, its temperatures of decomposition were a mean 219 K from the published ones (42% of the absolute temperature; +162 K with its sign), or 120 K (23%; +40 K) if their carbon can become graphite, against 85 K for guessing their median. Many of the published ones are only upper bounds, and one is disputed. On the old cases, which are no test of the changes, it grew the metal in 19 of the 24 that did (RPBE in 4, and rev-vdW-DF2 in 2 if every adsorbate crowds every other), and wrongly in 3 of the 11 that didn't. It was off by 78 K (16%; +58 K) in 18 lowest reported temperatures of growth, against 47 K for guessing, and by 267 K (50%; +255 K) in 8 of decomposition, or 126 K (24%; +37 K) with graphite, against 86 K. Temperatures outside 50 to 650 °C count as those ends, and without graphite 9 of the 15 precursors didn't decompose below 650 °C. Most of the processes that grew the metal burn the ligands of Ru, Rh or Ir, and none confirms the model's growth from a chloride, or of a silicide or an aluminide. The model also missed our pass mark on published processes for Co, Cu, Ni, Pt, W and four nitrides, with no silicide or aluminide among them. They were listed beforehand, but the model was then changed after runs on closely related cycles, and a few weren't calculated. In rev-vdW-DF2 it grew the metal in 13 of 15 that did (7 if every adsorbate crowds every other, and 4 in RPBE), though two of those were only a Cu precursor's own decomposition. The count stayed at 13 until more of nitrogen's steps were added, which made it 14, but that came after these results had been seen, so the gain is no test. It grew the metal in just 2 of 12 more that had been set aside as poorer tests. It grew a conducting nitride in 2 of 10 that did, and only from 450 °C. Of 28 that gave an oxide, another nitride or nothing, it wrongly grew the conductor in 11 (4 with that crowding), and nothing in 14. With O₂ or O₃ as the only co-reactant, all 12 processes of Co, Cu, Ni and W really gave oxides, but it gave the metal in 7. It was off by a mean 122 K (23% of the absolute temperature; +89 K with its sign) in 11 lowest reported temperatures of growth, most of all on the nitrides, against 79 K for guessing their median. In 11 temperatures of decomposition, many only bounds and none on Cu or Ni, it was off by 264 K (51%; +264 K), or 135 K (26%; +84 K) with graphite, against 66 K. Those figures count as 650 °C the 2 that didn't grow below that, and the 7 that didn't decompose (1 with graphite)."], "members": [{"member": "Ir(100)", "note": "With shared crowding, 573 K. As the precursor lands, a ligand already lets go of much of its hold on the metal, so its binding includes that, and its first barriers aren't those of the whole molecule. Whether a search finds such a form is partly chance, and can make similar precursors' binding differ by over 2 eV. The precursor's carbon has no sink in the model's main runs, so any that stays shuts the face, and limits the growth by assumption. A lack of deposition by the precursor alone, or a window's upper end, is therefore no sign that it's stable. In the other limit, if its carbon can also become graphite with no barrier, which may be too easy, the precursor alone first goes on depositing at 250 °C in rev-vdW-DF2. Only bare C atoms and chains become graphite, so any other fragments can jam the face, and delay that by over 100 K.", "rev-vdW-DF2": 523.0, "r²SCAN+rVV10": 523.0, "optB88-vdW": 623.0, "RPBE": 598.0}, {"member": "Ir(111)", "note": "As the precursor lands, a ligand already lets go of much of its hold on the metal, so its binding includes that, and its first barriers aren't those of the whole molecule. Whether a search finds such a form is partly chance, and can make similar precursors' binding differ by over 2 eV. The precursor's carbon has no sink in the model's main runs, so any that stays shuts the face, and limits the growth by assumption. A lack of deposition by the precursor alone, or a window's upper end, is therefore no sign that it's stable. In the other limit, if its carbon can also become graphite with no barrier, which may be too easy, the precursor alone first goes on depositing at 450 °C in rev-vdW-DF2. Only bare C atoms and chains become graphite, so any other fragments can jam the face, and delay that by over 100 K.", "rev-vdW-DF2": 723.0, "r²SCAN+rVV10": 748.0, "optB88-vdW": 723.0, "RPBE": 673.0}, {"member": "Ir(211)", "note": "In the model all sites are alike, and each fragment and top has the best place that was found, so on this face every site can act as the step's edge, and the terraces have no paths of their own. As the precursor lands, a ligand already lets go of much of its hold on the metal, so its binding includes that, and its first barriers aren't those of the whole molecule. Whether a search finds such a form is partly chance, and can make similar precursors' binding differ by over 2 eV. The precursor's carbon has no sink in the model's main runs, so any that stays shuts the face, and limits the growth by assumption. A lack of deposition by the precursor alone, or a window's upper end, is therefore no sign that it's stable. In the other limit, if its carbon can also become graphite with no barrier, which may be too easy, the precursor alone first goes on depositing at 425 °C in rev-vdW-DF2. Only bare C atoms and chains become graphite, so any other fragments can jam the face, and delay that by over 100 K.", "rev-vdW-DF2": 698.0, "r²SCAN+rVV10": 698.0, "optB88-vdW": 698.0, "RPBE": 648.0}], "agreement": {"margin": 25.0, "all methods but RPBE": {"on_each_member's_sign": {"agree": 3, "disagree": 0}, "on_each_pair's_order": {"agree": 2, "disagree": 0, "too_close_to_tell": 1}}, "all methods": {"on_each_member's_sign": {"agree": 3, "disagree": 0}, "on_each_pair's_order": {"agree": 2, "disagree": 0, "too_close_to_tell": 1}}, "r²SCAN+rVV10 against rev-vdW-DF2": {"on_each_member's_sign": {"agree": 3, "disagree": 0}, "on_each_pair's_order": {"agree": 2, "disagree": 0, "too_close_to_tell": 1}, "mean_difference": 8.33, "mean_absolute_difference_as_percent_of_the_mean_size": 1.3, "mean_absolute_difference_in_changes_between_members_as_percent_of_their_mean_size": 12.5}, "optB88-vdW against rev-vdW-DF2": {"on_each_member's_sign": {"agree": 3, "disagree": 0}, "on_each_pair's_order": {"agree": 2, "disagree": 0, "too_close_to_tell": 1}, "mean_difference": 33.3, "mean_absolute_difference_as_percent_of_the_mean_size": 5.1, "mean_absolute_difference_in_changes_between_members_as_percent_of_their_mean_size": 50.0}, "RPBE against rev-vdW-DF2": {"on_each_member's_sign": {"agree": 3, "disagree": 0}, "on_each_pair's_order": {"agree": 2, "disagree": 0, "too_close_to_tell": 1}, "mean_difference": -8.33, "mean_absolute_difference_as_percent_of_the_mean_size": 9.0, "mean_absolute_difference_in_changes_between_members_as_percent_of_their_mean_size": 62.5}}}, {"quantity": "the width of the film's window of self-limited growth up to 400 °C, in K (25 for each temperature in it)", "methods_and_checks": ["Our own mean-field simulations of thermal ALD on one face of the film, every 25 °C from 50 to 650 °C, with rate constants from plane-wave DFT: rev-vdW-DF2's structures and vibrations, and each functional's single points. Doses are 10 Pa of the precursor for 2 s and 100 Pa of each co-reactant for 10 s. optB88-vdW is close kin to rev-vdW-DF2, and RPBE has no dispersion, which can give a molecule a false barrier to landing. The model has only the film's own surface and buries free carbon only where a quantity says so, so it can miss the decomposition that ends a real window. It assumes that by-products never return, so that an uphill cycle can run, that a dose of Si or B limits itself, and that just one layer of a compound film can react in a cycle, and mixes freely. It also assumes that H and a co-reactant's own species don't crowd the precursor's, though in DFT's layers they do. Many windows rest on that, so a note gives rev-vdW-DF2's value with shared crowding where it differs. Each cycle has its own list of steps, whose choice can change a carbon-bearing precursor's growth hundreds of times, and decide whether there is any. A full layer can jam, since a step's products need their whole size in it, which can give a false lack of growth. Growth can be very sensitive to those sizes: making one residue 7% smaller cut one cycle's a hundredfold, and giving fragments that differ only in H their own sizes, in place of one, moved some onsets by over 200 K, in several functionals alike. Growth counts as the film's where it's near its composition, the precursor doesn't go on depositing with its residues, and no one foreign solid stays favoured, with over one atom a nm² of its foreign elements on the face, through all the doses (in unlimited growth, the precursor's) of the last cycle, or of most of the last ones where they swing. One usually is after some dose, so a real film may be impure. Growth doesn't count as self-limited where a longer dose of the precursor, or of a co-reactant with Al or Zn, was found to raise the deposit steeply, to several layers. All four functionals put every checked deposition from a halide, a carbonyl or RuO4 too far uphill, by about half of its enthalpy's mean size, so a lack of growth, or etching, may be false even where they agree. This model missed our pass mark against published processes (70% of each outcome right, and temperatures within 50 K, better than guessing their median and 75% in order). So did an earlier version, whose cases guided its changes. It ran at its own doses, on flat faces, and is fitted to no case, but wasn't built blind to any. Growth counted, self-limited or not, at any temperature that the paper tried, unless one foreign solid stayed favoured. The figures are rev-vdW-DF2's. Its new cases are too few for a pass. Of 6 processes that grew the metal, it grew it in 3, but all of those are just old cases with one more dose. In 6 that grew an oxide or a nitride, it grew no metal, but nothing else either. For 7 precursors, its temperatures of decomposition were a mean 219 K from the published ones (42% of the absolute temperature; +162 K with its sign), or 120 K (23%; +40 K) if their carbon can become graphite, against 85 K for guessing their median. Many of the published ones are only upper bounds, and one is disputed. On the old cases, which are no test of the changes, it grew the metal in 19 of the 24 that did (RPBE in 4, and rev-vdW-DF2 in 2 if every adsorbate crowds every other), and wrongly in 3 of the 11 that didn't. It was off by 78 K (16%; +58 K) in 18 lowest reported temperatures of growth, against 47 K for guessing, and by 267 K (50%; +255 K) in 8 of decomposition, or 126 K (24%; +37 K) with graphite, against 86 K. Temperatures outside 50 to 650 °C count as those ends, and without graphite 9 of the 15 precursors didn't decompose below 650 °C. Most of the processes that grew the metal burn the ligands of Ru, Rh or Ir, and none confirms the model's growth from a chloride, or of a silicide or an aluminide. The model also missed our pass mark on published processes for Co, Cu, Ni, Pt, W and four nitrides, with no silicide or aluminide among them. They were listed beforehand, but the model was then changed after runs on closely related cycles, and a few weren't calculated. In rev-vdW-DF2 it grew the metal in 13 of 15 that did (7 if every adsorbate crowds every other, and 4 in RPBE), though two of those were only a Cu precursor's own decomposition. The count stayed at 13 until more of nitrogen's steps were added, which made it 14, but that came after these results had been seen, so the gain is no test. It grew the metal in just 2 of 12 more that had been set aside as poorer tests. It grew a conducting nitride in 2 of 10 that did, and only from 450 °C. Of 28 that gave an oxide, another nitride or nothing, it wrongly grew the conductor in 11 (4 with that crowding), and nothing in 14. With O₂ or O₃ as the only co-reactant, all 12 processes of Co, Cu, Ni and W really gave oxides, but it gave the metal in 7. It was off by a mean 122 K (23% of the absolute temperature; +89 K with its sign) in 11 lowest reported temperatures of growth, most of all on the nitrides, against 79 K for guessing their median. In 11 temperatures of decomposition, many only bounds and none on Cu or Ni, it was off by 264 K (51%; +264 K), or 135 K (26%; +84 K) with graphite, against 66 K. Those figures count as 650 °C the 2 that didn't grow below that, and the 7 that didn't decompose (1 with graphite)."], "members": [{"member": "Ir(100)", "note": "As the precursor lands, a ligand already lets go of much of its hold on the metal, so its binding includes that, and its first barriers aren't those of the whole molecule. Whether a search finds such a form is partly chance, and can make similar precursors' binding differ by over 2 eV. The precursor's carbon has no sink in the model's main runs, so any that stays shuts the face, and limits the growth by assumption. A lack of deposition by the precursor alone, or a window's upper end, is therefore no sign that it's stable. In the other limit, if its carbon can also become graphite with no barrier, which may be too easy, the precursor alone first goes on depositing at 250 °C in rev-vdW-DF2. Only bare C atoms and chains become graphite, so any other fragments can jam the face, and delay that by over 100 K. At 350 °C in optB88-vdW the cycles don't settle, but swing, and their mean is given. Such swings need the model's uniform layer, and may not be real.", "rev-vdW-DF2": 0.0, "r²SCAN+rVV10": 0.0, "optB88-vdW": 0.0, "RPBE": 0.0}, {"member": "Ir(111)", "note": "As the precursor lands, a ligand already lets go of much of its hold on the metal, so its binding includes that, and its first barriers aren't those of the whole molecule. Whether a search finds such a form is partly chance, and can make similar precursors' binding differ by over 2 eV. The precursor's carbon has no sink in the model's main runs, so any that stays shuts the face, and limits the growth by assumption. A lack of deposition by the precursor alone, or a window's upper end, is therefore no sign that it's stable. In the other limit, if its carbon can also become graphite with no barrier, which may be too easy, the precursor alone first goes on depositing at 450 °C in rev-vdW-DF2. Only bare C atoms and chains become graphite, so any other fragments can jam the face, and delay that by over 100 K. At 525 °C in rev-vdW-DF2 the cycles don't settle, but swing, and their mean is given. Such swings need the model's uniform layer, and may not be real.", "rev-vdW-DF2": 0.0, "r²SCAN+rVV10": 0.0, "optB88-vdW": 0.0, "RPBE": 0.0}, {"member": "Ir(211)", "note": "In the model all sites are alike, and each fragment and top has the best place that was found, so on this face every site can act as the step's edge, and the terraces have no paths of their own. As the precursor lands, a ligand already lets go of much of its hold on the metal, so its binding includes that, and its first barriers aren't those of the whole molecule. Whether a search finds such a form is partly chance, and can make similar precursors' binding differ by over 2 eV. The precursor's carbon has no sink in the model's main runs, so any that stays shuts the face, and limits the growth by assumption. A lack of deposition by the precursor alone, or a window's upper end, is therefore no sign that it's stable. In the other limit, if its carbon can also become graphite with no barrier, which may be too easy, the precursor alone first goes on depositing at 425 °C in rev-vdW-DF2. Only bare C atoms and chains become graphite, so any other fragments can jam the face, and delay that by over 100 K. Growth counts as self-limited at 600 to 650 °C in rev-vdW-DF2; 650 °C in r²SCAN+rVV10; 600 to 650 °C in optB88-vdW, but may not be saturated, since at up to 100 K less the deposit rises steeply with a longer dose. At 375 to 425 °C in rev-vdW-DF2; 375 to 400 °C in optB88-vdW the cycles don't settle, but swing, and their mean is given. Such swings need the model's uniform layer, and may not be real.", "rev-vdW-DF2": 0.0, "r²SCAN+rVV10": 0.0, "optB88-vdW": 0.0, "RPBE": 0.0}], "agreement": {"margin": 25.0, "all methods but RPBE": {"on_each_member's_sign": {"agree": 0, "disagree": 0, "too_close_to_tell": 3}, "on_each_pair's_order": {"agree": 0, "disagree": 0, "too_close_to_tell": 3}}, "all methods": {"on_each_member's_sign": {"agree": 0, "disagree": 0, "too_close_to_tell": 3}, "on_each_pair's_order": {"agree": 0, "disagree": 0, "too_close_to_tell": 3}}, "r²SCAN+rVV10 against rev-vdW-DF2": {"on_each_member's_sign": {"agree": 0, "disagree": 0, "too_close_to_tell": 3}, "on_each_pair's_order": {"agree": 0, "disagree": 0, "too_close_to_tell": 3}, "mean_difference": 0.0, "mean_absolute_difference_as_percent_of_the_mean_size": null, "mean_absolute_difference_in_changes_between_members_as_percent_of_their_mean_size": null}, "optB88-vdW against rev-vdW-DF2": {"on_each_member's_sign": {"agree": 0, "disagree": 0, "too_close_to_tell": 3}, "on_each_pair's_order": {"agree": 0, "disagree": 0, "too_close_to_tell": 3}, "mean_difference": 0.0, "mean_absolute_difference_as_percent_of_the_mean_size": null, "mean_absolute_difference_in_changes_between_members_as_percent_of_their_mean_size": null}, "RPBE against rev-vdW-DF2": {"on_each_member's_sign": {"agree": 0, "disagree": 0, "too_close_to_tell": 3}, "on_each_pair's_order": {"agree": 0, "disagree": 0, "too_close_to_tell": 3}, "mean_difference": 0.0, "mean_absolute_difference_as_percent_of_the_mean_size": null, "mean_absolute_difference_in_changes_between_members_as_percent_of_their_mean_size": null}}}]}